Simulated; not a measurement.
{"series": "Substitutional Ni at the 1/2⟨111⟩ edge dislocation in bcc elements", "what_changes": "the host", "about": "These values are gathered from the members' own records, and the series may have further members that aren't given here. A pair of members is compared in the methods that have both. The methods disagree on it if two put it in opposite orders, each by more than any stated margin, and it's otherwise too close to tell if one is within that margin. Signs are counted likewise. A percentage is null where the mean size is within the margin. Agreement between methods doesn't show that they're right.", "quantities": [{"quantity": "the binding energy at the best place found, in eV (positive for attraction)", "methods_and_checks": ["Plane-wave PAW DFT, on periodic arrays of dislocations 1 to 4 nm apart. PBEsol relaxed the structures, or RPBE those of Fe, Co and Ni, and the other methods are single points. This kind of calculation narrowly missed its check against measurements. r²SCAN gave 9 of 13 bindings within a factor of 1.5 (median error 18%), while H in Al, N in Fe, O in Ta and Ag in Al were 36 to 70% too weak. Differences between like cases had 13 of 16 signs right, but a median error of 53%, where 50% was allowed. That covers only the hosts Al, Fe, Ni, Cu, Ag, Ta and W."], "members": [{"member": "Fe", "note": "Its record lists doubts.", "RPBE": 0.14, "r²SCAN": 0.09}, {"member": "Mo", "PBEsol": 1.49, "r²SCAN": 1.57, "RPBE": 1.36}, {"member": "Ta", "PBEsol": 0.88, "r²SCAN": 0.92, "RPBE": 0.81}, {"member": "W", "PBEsol": 1.81, "r²SCAN": 1.96, "RPBE": 1.68}], "agreement": {"margin": 0.03, "r²SCAN against RPBE": {"on_each_member's_sign": {"agree": 4, "disagree": 0}, "on_each_pair's_order": {"agree": 6, "disagree": 0}, "mean_difference": 0.137, "mean_absolute_difference_as_percent_of_the_mean_size": 16.3, "mean_absolute_difference_in_changes_between_members_as_percent_of_their_mean_size": 21.1}, "PBEsol against RPBE": {"on_each_member's_sign": {"agree": 3, "disagree": 0}, "on_each_pair's_order": {"agree": 3, "disagree": 0}, "mean_difference": 0.11, "mean_absolute_difference_as_percent_of_the_mean_size": 8.6, "mean_absolute_difference_in_changes_between_members_as_percent_of_their_mean_size": 6.9}}}]}